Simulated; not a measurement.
{"property": "ideal shear strength", "host": "Y2O3", "host_structure": "bixbyite-type", "load": "shear on (0 1 1) along [1 0 0]", "series": ["Ideal strengths of bixbyite-type Y2O3", "The ideal strength of bixbyite-type crystals in shear on (0 1 1) along [1 0 0]"], "definition": "The crystal's (0 1 1) planes, whose normal is z, are sheared evenly towards [1 0 0], which is x, with its atoms and the other five stresses relaxed. The ideal strength is the first peak of the true stress against the engineering strain, along a path that keeps the cell's periodicity and the symmetry that the load leaves. It is an upper bound for a crystal with no defects, and real ones usually fail far below it.", "method": "r²SCAN, PBEsol and RPBE each relaxed the crystal and followed its own path, in VASP 6.6.1 (a patched build), in a cell of 40 atoms with 32 k-points and Gaussian smearing of 0.07 eV. All values are from plane waves to 600 eV and the PAW datasets Y_sv and O_GW_new. Stresses were corrected for the basis's Pulay stress. An optimiser of ours relaxed whatever the load's symmetry leaves free, until what was left should change the stress by about 1% or 0.02 GPa, though a point, even the peak, can be some 6% high where the crystal is about to give way. The highest point was then nudged, within that symmetry, and relaxed again more tightly. A fall of under 2% or 0.03 GPa isn't counted as a peak. The peak is the highest calculated point, so its strain can be off by half a step, and its stress can be about 2% low. HSE06 is a single point at r²SCAN's peak, on 4 k-points. Its stress is the slope of its energy along that path, with r²SCAN's change to the finer mesh added, so it only estimates its own peak. The runs had no spin. Gaps are those on the k-mesh. There is no spin–orbit coupling, zero-point motion or temperature.", "known_errors": "On the cases calculated so far, the main method missed its check against published measurements, most of them taken from abstracts or at second hand: a crystal's lowest limit in shear differed from the stress at an indenter's first pop-in by 38% (1.9 GPa) at the median of 22 crystals, and was the higher in 12, and the order was right in 83% of the pairs whose measurements differ by over 30%. In a sample of cases, a finer k-mesh with less smearing moved most peaks by under 1%, but several metals' by up to 7%. Where a curve pauses, the mesh can also decide whether that pause counts as the first peak, and so change the value severalfold. Single points in a second code, our DFT code, on the same structures gave most peak stresses within 2%, and all over 1 GPa within 6%. Where PBEsol's peak was estimated in the same way as HSE06's, as a test, it missed that functional's own by 1% at the median, but by over 10% in a few cases.", "peak_stress_GPa": {"r2SCAN": 14.1, "PBEsol": 13.8, "RPBE": 12.3, "HSE06": 14.7}, "agreement": "The methods span 2.4 GPa, or 17% of their mean size.", "strain_at_the_peak_percent": {"r2SCAN": 22.8, "PBEsol": 22.8, "RPBE": 22.0}, "how_the_path_ends": {"r2SCAN, PBEsol and RPBE": "The stress passes through a smooth peak."}, "earlier_instability": "Whether a distortion that the path forbids sets in earlier wasn't tested.", "peak_stress_over_modulus_under_this_load_r2SCAN": 0.19, "unstrained_crystal": {"space_group": "Ia-3 (206)", "conventional_cell_to_which_the_indices_refer": {"r2SCAN": {"a_ang": 10.613}, "PBEsol": {"a_ang": 10.544}, "RPBE": {"a_ang": 10.743}}, "modulus_under_this_load_from_the_elastic_constants_r2SCAN_GPa": 75, "the_same_from_a_parabola_through_the_path's_first_three_points_r2SCAN_GPa": 75, "structure_r2SCAN": {"cell_ang": [[-5.306, 0.0, 7.504], [5.306, -7.504, 0.0], [5.306, 7.504, 0.0]], "atoms_ang": ["Y 2.653 0.000 3.752", "Y -2.653 0.000 3.752", "Y 2.653 3.752 0.000", "Y 2.653 -3.752 0.000", "Y 4.961 -1.876 1.876", "Y 0.345 -5.628 5.628", "Y 2.653 3.508 3.508", "Y 7.960 0.244 0.244", "Y 0.000 -1.632 5.384", "Y 0.000 5.384 5.873", "Y 0.345 1.876 5.628", "Y 4.961 5.628 1.876", "Y 2.653 -3.508 3.997", "Y -2.653 -0.244 7.260", "Y 5.306 1.632 2.120", "Y 5.306 -5.384 1.632", "O 4.147 -1.712 3.990", "O 6.466 -0.238 5.465", "O 1.159 -3.515 5.792", "O -1.159 -2.040 7.267", "O 4.032 1.794 4.071", "O 4.032 1.958 7.185", "O 6.581 -0.319 1.958", "O 6.581 -3.433 1.794", "O 1.610 -0.081 5.784", "O 3.696 -1.721 7.423", "O 1.610 3.834 5.473", "O 3.696 5.473 3.834", "O 1.159 1.712 3.515", "O -1.159 0.238 2.040", "O 4.147 3.515 1.712", "O 6.466 2.040 0.238", "O 1.274 -1.794 3.433", "O 1.274 -1.958 0.319", "O -1.274 0.319 5.546", "O -1.274 3.433 5.711", "O 3.696 0.081 1.721", "O 1.610 1.721 0.081", "O 3.696 -3.834 2.031", "O 1.610 -5.473 3.671"]}}, "path_r2SCAN": {"columns": ["strain_percent", "stress_GPa", "energy_meV_per_atom", "volume_change_percent", "strain_along_z_percent", "the_Y–O_bond_that_stretches_most_ang", "gap_eV"], "rows": ["0.0 | 0.0 | 0.0 | 0.0 | 0.0 | 2.336 | 4.66", "1.4 | 1.05 | 0.7 | 0.0 | 0.0 | 2.347 | 4.66", "3.5 | 2.6 | 4.3 | 0.0 | 0.0 | 2.364 | 4.65", "7.0 | 5.16 | 17.0 | 0.0 | -0.1 | 2.398 | 4.6", "10.5 | 7.63 | 38.0 | 0.0 | -0.1 | 2.439 | 4.51", "14.0 | 9.94 | 67.1 | 0.0 | -0.2 | 2.487 | 4.38", "17.5 | 12.0 | 104.2 | -0.1 | -0.3 | 2.55 | 4.23", "21.0 | 13.7 | 148.9 | -0.3 | -0.4 | 2.64 | 4.05", "22.8 | 14.1 | 174.9 | -0.5 | -0.2 | 2.747 | 3.94", "24.5 | 13.9 | 203.4 | -1.0 | -0.1 | 2.866 | 3.85"]}, "path_PBEsol_strain_percent_and_stress_GPa": "0.0 0.0; 1.4 1.02; 3.5 2.55; 7.0 5.05; 10.5 7.47; 14.0 9.74; 17.5 11.8; 21.0 13.4; 22.8 13.8; 24.5 13.5", "path_RPBE_strain_percent_and_stress_GPa": "0.0 0.0; 1.4 0.94; 3.5 2.33; 7.0 4.61; 10.5 6.81; 14.0 8.87; 17.5 10.7; 21.0 12.1; 22.0 12.3; 22.8 12.1; 23.2 11.9; 23.6 11.7; 24.5 11.2", "at_the_highest_stress_r2SCAN": {"space_group": "P-1 (2)", "stresses_xx_yy_zz_yz_xz_xy_GPa_tension_positive": [0.01, 0.01, 0.01, 0.0, 14.1, 0.0], "bonds_in_the_cell_with_their_lengths_unstrained_and_here_ang": ["2 Y–O: 2.34 to 2.75", "2 Y–O: 2.25 to 2.52", "2 Y–O: 2.28 to 2.53", "2 Y–O: 2.25 to 2.47", "2 Y–O: 2.27 to 2.48", "2 Y–O: 2.34 to 2.51", "2 Y–O: 2.27 to 2.40", "31 more sets", "2 Y–O: 2.25 to 2.14", "2 Y–O: 2.34 to 2.22", "2 Y–O: 2.25 to 2.13"], "structure": {"cell_ang": [[-3.415, -0.031, 7.488], [5.16, -7.75, 0.0], [5.084, 7.75, 0.0]], "atoms_ang": ["Y 3.415 -0.016 3.744", "Y -1.707 -0.016 3.744", "Y 2.542 3.875 0.000", "Y 2.580 -3.875 0.000", "Y 5.237 -1.874 1.679", "Y 1.699 -5.757 5.647", "Y 3.229 3.501 3.470", "Y 7.812 0.198 0.046", "Y 1.072 -1.695 5.296", "Y 1.433 5.503 5.736", "Y 1.593 1.842 5.809", "Y 5.130 5.725 1.841", "Y 3.600 -3.532 4.018", "Y -0.983 -0.229 7.442", "Y 5.757 1.664 2.191", "Y 5.396 -5.534 1.752", "O 4.950 -1.733 3.902", "O 7.257 -0.152 5.564", "O 2.371 -3.596 5.863", "O 0.466 -2.010 7.326", "O 4.795 1.830 4.196", "O 5.588 2.017 7.407", "O 6.909 -0.278 1.985", "O 6.737 -3.585 1.955", "O 2.780 -0.230 5.859", "O 5.243 -1.905 7.433", "O 2.853 3.756 5.606", "O 4.163 5.622 3.882", "O 1.879 1.702 3.586", "O -0.428 0.121 1.924", "O 4.459 3.565 1.624", "O 6.363 1.979 0.162", "O 2.034 -1.862 3.292", "O 1.241 -2.048 0.080", "O -0.079 0.247 5.503", "O 0.092 3.554 5.532", "O 4.049 0.199 1.629", "O 1.586 1.874 0.055", "O 3.977 -3.787 1.882", "O 2.666 -5.653 3.606"]}}, "gaps_there_on_HSE06's_mesh_eV": {"HSE06": 4.94, "r2SCAN": 3.94}, "run_times": ["r²SCAN relaxation of the crystal, in VASP (40 atoms): 1,573 s on 32 vCPUs (AMD EPYC).", "r²SCAN relaxations along the path, in VASP, 8 runs (40 atoms): 1,326 to 12,202 s each on 32 vCPUs (AMD EPYC, Intel Xeon).", "HSE06 single point at the peak, in VASP (40 atoms): 1,912 s on 32 vCPUs (AMD EPYC).", "r²SCAN single point at the peak, in VASP (40 atoms): 133 s on 32 vCPUs (Intel Xeon).", "r²SCAN phonons and stiffness of the unstrained crystal, in VASP (40 atoms): 10,218 s on 32 vCPUs (AMD EPYC).", "PBEsol relaxation of the crystal, in VASP (40 atoms): 636 s on 32 vCPUs (AMD EPYC).", "PBEsol relaxations along the path, in VASP, 5 runs (40 atoms): 1,128 to 1,570 s each on 32 vCPUs (AMD EPYC, Intel Xeon).", "RPBE relaxation of the crystal, in VASP (40 atoms): 448 s on 32 vCPUs (Intel Xeon).", "RPBE relaxations along the path, in VASP, 8 runs (40 atoms): 1,286 to 3,304 s each on 32 vCPUs (AMD EPYC)."]}